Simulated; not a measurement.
{"material": "amorphous Sb₁₃As₁₁Se₅₇.₈Te₁₈.₂", "family": "chalcogenide glasses", "design": {"Ge": 0, "As": 11, "Sb": 13, "Si": 0, "Ga": 0, "chalcogens": {"Se": 76, "Te": 24}}, "nominal_atomic_percent": {"Sb": 13, "As": 11, "Se": 57.76, "Te": 18.24}, "method": "One small cell of this glass. Two learned potentials were used, both NEPs fitted to r²SCAN-D3. The second is the first, fitted further with 1,739 structures of Sb with S, Se or Te. The second quenched this cell from the melt, at the density of its own larger glasses. The first's quench, which is also among the runs, only gave the glass's own record its density. r²SCAN-D3 in the DFT code relaxed the atoms without spin, with the volume held, and HSE06 was run on the result. A gap lies between a cell's highest filled and lowest empty levels at Γ. The gap without tail states leaves about four orbitals per hundred atoms out of each band. The formation energy is from the elements' crystals, with no correction. The quench is many orders of magnitude faster than any real melt's, and the glass has no hydrogen or pores, so a deposited film may be denser or lighter. This composition may crystallise or unmix when it is really melted. The potentials' structures are approximate, which can leave the gaps a little too narrow, and the second's haven't been compared with measurements. No glass with Sb and without Ge was compared with measurements.", "check_against_measurements": "None of these values has been checked against measurements.", "atoms_in_the_cell": {"As": 9, "Sb": 9, "Se": 46, "Te": 15}, "shows_crystalline_order": false, "formation_energy_ev_per_atom": -0.009, "r2scan_gap_ev": null, "r2scan_gap_without_tail_states_ev": 1.325, "hse06_gap_ev": null, "hse06_gap_without_tail_states_ev": 1.766, "relaxation": {"converged": true, "largest_force_left_ev_per_angstrom": 0.035}, "structure_from_the_learned_potential": {"cubic_cell_side_angstrom": 13.545, "positions_angstrom": {"As": [[8.996, 0.827, 7.708], [3.085, 2.489, 4.322], [8.826, 3.976, 13.296], [12.681, 8.666, 12.1], [10.247, 3.604, 4.474], [11.187, 10.392, 11.026], [12.931, 2.747, 8.384], [2.12, 1.739, 6.474], [7.191, 6.339, 1.37]], "Sb": [[3.598, 12.688, 2.23], [12.135, 6.562, 5.834], [4.327, 1.032, 11.61], [8.239, 9.643, 2.75], [5.887, 2.6, 1.352], [2.57, 6.095, 5.495], [6.799, 5.463, 4.884], [8.993, 0.175, 3.982], [2.266, 10.108, 11.422]], "Se": [[13.071, 5.377, 3.66], [12.988, 5.704, 13.381], [9.351, 1.964, 1.111], [1.973, 0.132, 10.829], [0.82, 7.632, 6.602], [11.344, 8.733, 4.61], [8.204, 5.984, 7.092], [9.775, 3.208, 11.222], [2.746, 7.158, 3.104], [5.11, 4.973, 2.203], [12.128, 0.569, 11.97], [10.769, 11.755, 3.408], [6.961, 12.011, 2.545], [0.232, 3.198, 6.172], [4.659, 0.725, 4.058], [7.359, 0.268, 9.507], [3.528, 1.907, 0.402], [9.347, 7.133, 13.241], [0.299, 10.532, 13.06], [3.229, 3.227, 8.074], [8.675, 6.332, 3.253], [0.749, 0.482, 12.811], [1.593, 4.843, 0.212], [7.907, 3.049, 4.589], [6.14, 8.434, 1.77], [4.223, 11.901, 8.891], [4.515, 7.739, 6.169], [8.834, 13.222, 11.21], [11.945, 2.928, 12.033], [6.618, 3.494, 12.528], [3.188, 8.613, 13.374], [0.708, 8.283, 10.334], [10.93, 1.481, 5.323], [7.946, 12.861, 6.204], [5.138, 12.227, 12.484], [11.049, 3.188, 2.206], [11.064, 12.351, 1.162], [0.45, 4.652, 9.433], [7.463, 9.433, 5.278], [4.527, 7.088, 12.2], [4.068, 10.557, 3.733], [9.579, 9.077, 9.805], [10.768, 12.919, 8.633], [0.563, 11.065, 8.132], [1.122, 12.861, 3.091], [10.858, 3.916, 8.088]], "Te": [[2.722, 11.501, 6.88], [12.382, 7.109, 1.951], [11.804, 5.975, 9.351], [7.117, 4.426, 8.787], [10.042, 10.369, 13.481], [7.348, 13.075, 13.51], [9.716, 9.505, 6.426], [0.857, 1.81, 3.012], [2.94, 5.168, 11.605], [12.561, 12.71, 6.839], [5.589, 2.874, 7.119], [4.484, 7.823, 8.72], [1.804, 9.494, 3.411], [7.881, 7.9, 11.374], [6.046, 10.109, 8.865]]}}, "structure_relaxed_by_dft": {"cubic_cell_side_angstrom": 13.545, "positions_angstrom": {"As": [[9.004, 0.974, 7.213], [3.073, 2.838, 4.179], [9.185, 3.668, 12.94], [12.796, 8.805, 12.277], [10.117, 3.601, 4.675], [11.184, 10.452, 11.301], [13.154, 2.84, 8.592], [2.401, 2.03, 6.426], [6.981, 6.354, 1.426]], "Sb": [[3.787, 12.668, 2.756], [12.067, 6.576, 5.733], [4.73, 1.031, 11.673], [8.115, 9.593, 2.898], [6.196, 2.667, 1.521], [2.354, 6.151, 5.411], [7.093, 5.733, 5.044], [8.685, 13.463, 3.673], [2.28, 9.987, 10.918]], "Se": [[13.153, 5.394, 3.602], [13.213, 5.169, 13.465], [9.483, 1.98, 1.11], [2.34, 1.561, 10.721], [0.698, 7.678, 6.608], [11.425, 8.716, 4.372], [8.635, 6.082, 7.19], [9.517, 2.179, 11.077], [2.911, 7.29, 3.072], [5.249, 4.952, 2.474], [12.651, 0.12, 11.675], [10.843, 11.953, 3.332], [6.96, 11.943, 2.389], [0.33, 3.178, 6.263], [4.836, 1.195, 4.068], [6.759, 13.233, 9.393], [3.946, 1.75, 0.561], [9.544, 7.469, 13.218], [0.626, 10.735, 12.84], [3.446, 3.83, 7.686], [8.764, 6.386, 3.136], [1.031, 0.972, 12.64], [1.928, 4.434, 0.127], [7.786, 3.161, 4.727], [5.987, 8.503, 1.96], [3.731, 12.24, 8.259], [4.397, 7.578, 6.295], [7.77, 12.543, 11.398], [11.825, 2.366, 11.32], [6.791, 3.71, 12.662], [3.244, 8.669, 13.02], [0.479, 8.068, 10.364], [10.747, 1.381, 5.545], [7.761, 12.828, 6.018], [4.041, 12.109, 12.414], [11.008, 3.193, 2.42], [11.286, 12.525, 1.094], [0.314, 4.93, 9.627], [7.588, 9.262, 5.44], [4.768, 6.97, 12.438], [3.976, 10.758, 4.572], [9.725, 9.208, 9.849], [10.423, 13.191, 8.694], [13.527, 10.903, 8.631], [1.349, 13.076, 3.712], [11.028, 3.785, 7.944]], "Te": [[2.007, 10.969, 6.912], [12.8, 7.015, 1.576], [11.507, 5.953, 9.283], [7.074, 4.987, 8.995], [10.022, 10.342, 0.107], [6.241, 10.727, 12.329], [10.003, 9.878, 6.102], [1.053, 1.86, 2.811], [3.277, 5.03, 11.634], [12.679, 13.041, 7.457], [5.749, 2.762, 8.272], [4.293, 8.053, 8.819], [2.039, 9.617, 3.293], [8.022, 7.968, 11.321], [5.624, 10.48, 8.707]]}}, "notes_on_the_results": {"why_null": "Values of r2scan_gap_ev and hse06_gap_ev that aren't known to be sound are left out."}, "run_times": ["the first learned potential's quench at 0.5 K/ps in LAMMPS, 4 melts to a run, 4 runs (400 atoms): 5,369 to 5,962 s each on 4 vCPUs (AMD EPYC).", "the second learned potential's quench at 0.5 K/ps in LAMMPS, 16 melts to a run: 4,657 s on 16 vCPUs (Intel Xeon).", "the second learned potential's quench of small cells in LAMMPS, 6 cells to a run: 161 s on 8 vCPUs (AMD EPYC).", "r²SCAN-D3 relaxation of the atoms in the DFT code, 6 cells to a run: 728 s on 16 vCPUs (AMD EPYC).", "HSE06 single point, 6 cells to a run: 197 s on 16 vCPUs (AMD EPYC).", "r²SCAN-D3 single point, 6 cells to a run: 77 s on 16 vCPUs (AMD EPYC)."]}